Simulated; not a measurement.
{"formula": "Pd5AgAs", "space_group": "P4/mmm", "property": "plasma frequency and Fermi velocity", "method": {"name": "r²SCAN", "program": "The DFT code and BoltzTraP2 26.3.1", "known_error": "In our tests on 28 metals, its plasma frequencies missed the measured ones by 13% in the median and were mostly too high, most of all in the magnets Fe and FeSn, at 1.7 and 2.6 times the measured."}, "notes": ["BoltzTraP2 interpolated the bands from 192 irreducible k-points. The sums over the Fermi surface are at 300 K, without spin–orbit coupling. The plasma frequency is Drude's, unscreened. All electrons are taken to have one mean free path λ, which isn't calculated. Correlations that make electrons heavier are left out."], "structure": {"cell": {"a": 3.998, "c": 6.977}, "sites": [["Pd", "1a", 0, 0, 0], ["Pd", "4i", 0, 0.5, 0.2888], ["Ag", "1c", 0.5, 0.5, 0], ["As", "1b", 0, 0, 0.5]], "relaxed_in": "r²SCAN", "starting_structure": "a guess, made by putting other elements into a structure that a learned potential had relaxed, and scaling its cell"}, "values": {"plasma_frequency_eV": 5.14, "rms_fermi_velocity_1e5_m_per_s": 6.62, "resistivity_times_mean_free_path_1e-16_ohm_m2": 12.9, "lowest_plasma_frequency_eV": 5.03, "highest_plasma_frequency_eV": 5.37, "resistivity_times_mean_free_path_along_best_axis_1e-16_ohm_m2": 11.2, "resistivity_times_mean_free_path_along_worst_axis_1e-16_ohm_m2": 13.9}, "ground_state": {"method": "r²SCAN", "program": "dft", "energy_above_hull_meV_per_atom": 0, "magnetic_order": "none"}, "notes_on_the_results": {"notes": ["The plasma frequency is 5.03 eV in the ab plane and 5.37 along c, with a root mean square of 5.14. On their own k-mesh, these sums have 0.37 states per eV and atom at the Fermi level.", "The resistivity times λ is 13.9 × 10⁻¹⁶ Ω m² in the ab plane and 11.2 along c, with a harmonic mean of 12.9."]}, "run_times": {"this_property": ["r²SCAN single point with band energies, 2 runs (7 atoms, 384 k-points): 14 s (bands at 75 k-points) and 17 s (bands at 192 k-points) on 4 vCPUs.", "r²SCAN single point with band energies (7 atoms, 384 k-points, bands at 320 k-points): 8 s on 16 vCPUs (Intel Xeon).", "BoltzTraP2, band interpolation and Boltzmann transport, 2 runs (7 atoms, 6 bands): 9 s (75 irreducible k-points) and 9 s (192 irreducible k-points) on 4 vCPUs (Intel Xeon).", "Together these used 5.4 vCPU-minutes."]}}